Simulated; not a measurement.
{"material": "amorphous Ge₃₁As₁₂Se₅₇", "family": "chalcogenide glasses", "design": {"Ge": 31, "As": 12, "Sb": 0, "Si": 0, "Ga": 0, "chalcogens": {"Se": 100}}, "nominal_atomic_percent": {"Ge": 31, "As": 12, "Se": 57.0}, "method": "One small cell of this glass, which a learned potential quenched from the melt. r²SCAN-D3 in the DFT code relaxed the atoms without spin, in a cell whose volume the potential had set, and HSE06 was run on the result. A gap lies between a cell's highest filled and lowest empty levels at Γ. The gap without tail states leaves about four orbitals per hundred atoms out of each band. The formation energy is from the elements' crystals, with no correction. The quench is many orders of magnitude faster than any real melt's, and the glass has no hydrogen or pores, so a deposited film may be denser or lighter. This composition may crystallise or unmix when it is really melted. In tests r²SCAN-D3 lowered the potential's resting cells by 20 to 75 meV/atom, so the potential's structures are approximate.", "check_against_measurements": "None of these values has been checked against measurements.", "atoms_in_the_cell": {"As": 10, "Ge": 25, "Se": 46}, "shows_crystalline_order": false, "formation_energy_ev_per_atom": -0.121, "r2scan_gap_ev": 1.065, "r2scan_gap_without_tail_states_ev": 1.573, "hse06_gap_ev": 1.477, "hse06_gap_without_tail_states_ev": 2.031, "relaxation": {"converged": true, "steps": 25, "energy_change_ev": -2.861, "largest_force_left_ev_per_angstrom": 0.055}, "structure_from_the_learned_potential": {"cubic_cell_side_angstrom": 13.417, "positions_angstrom": {"As": [[11.828, 10.832, 11.394], [2.313, 12.818, 10.74], [6.33, 12.193, 2.063], [8.872, 1.069, 7.947], [8.57, 12.186, 12.078], [6.913, 1.266, 2.012], [10.124, 6.119, 0.621], [0.688, 3.643, 0.581], [10.617, 2.484, 9.087], [1.747, 3.727, 7.368]], "Ge": [[0.895, 7.956, 6.897], [0.139, 6.679, 12.76], [1.424, 9.196, 10.532], [9.131, 2.754, 11.18], [0.911, 0.599, 1.766], [0.14, 12.517, 11.954], [9.325, 8.091, 5.332], [0.963, 10.474, 5.833], [12.058, 1.721, 7.139], [9.186, 6.194, 2.92], [7.432, 0.958, 11.585], [8.612, 9.103, 8.13], [1.857, 13.074, 8.297], [13.375, 5.923, 9.328], [9.427, 4.494, 8.032], [5.301, 2.214, 8.883], [11.137, 1.268, 0.208], [7.005, 8.964, 10.631], [3.772, 3.778, 1.582], [3.271, 12.064, 3.247], [4.59, 7.795, 12.577], [5.947, 4.34, 4.081], [4.807, 9.358, 3.856], [6.113, 5.27, 11.023], [3.919, 6.526, 5.209]], "Se": [[7.298, 2.883, 7.467], [5.056, 4.735, 6.253], [12.641, 1.289, 11.777], [12.966, 10.107, 9.389], [9.901, 3.32, 13.392], [2.876, 11.331, 7.057], [2.333, 1.81, 0.233], [4.993, 2.194, 3.345], [1.944, 5.177, 12.534], [3.203, 1.623, 7.448], [10.214, 12.298, 10.324], [10.964, 6.63, 4.485], [1.564, 6.384, 5.148], [6.822, 10.494, 8.812], [4.158, 12.176, 1.067], [12.366, 6.176, 1.371], [1.653, 4.188, 2.706], [12.948, 13.028, 7.747], [1.864, 0.378, 3.932], [0.534, 11.895, 0.817], [5.415, 11.979, 4.369], [12.257, 6.704, 7.422], [8.008, 8.257, 3.365], [0.946, 8.89, 12.86], [6.402, 9.508, 12.803], [5.974, 1.767, 13.292], [2.065, 7.185, 9.215], [0.482, 3.575, 9.407], [4.386, 3.746, 10.439], [4.592, 8.575, 6.153], [11.906, 6.461, 11.09], [4.864, 6.188, 2.979], [0.046, 3.043, 5.792], [8.442, 4.964, 10.426], [10.091, 9.997, 6.514], [9.749, 12.793, 0.674], [5.982, 5.837, 13.292], [5.363, 7.315, 9.963], [12.277, 1.704, 2.268], [9.287, 8.407, 10.305], [10.098, 1.182, 5.872], [5.935, 0.174, 9.863], [3.324, 10.638, 10.663], [7.962, 7.079, 7.003], [2.237, 9.931, 3.587], [8.281, 4.13, 3.77]]}}, "structure_relaxed_by_dft": {"cubic_cell_side_angstrom": 13.417, "positions_angstrom": {"As": [[11.699, 10.768, 11.558], [1.961, 12.936, 10.645], [6.183, 12.308, 2.258], [8.669, 0.997, 7.167], [8.644, 12.323, 12.271], [6.925, 1.296, 2.039], [10.278, 5.72, 0.513], [0.793, 3.575, 0.641], [10.426, 1.975, 8.651], [1.59, 3.472, 7.213]], "Ge": [[0.813, 7.989, 6.723], [0.178, 6.44, 12.696], [1.29, 9.219, 10.484], [9.766, 2.885, 11.395], [0.95, 0.502, 1.954], [13.367, 12.562, 12.084], [9.222, 8.579, 5.375], [0.664, 10.454, 5.707], [11.797, 1.587, 6.697], [8.91, 6.806, 2.53], [7.873, 1.192, 11.695], [8.509, 9.078, 8.345], [1.32, 12.886, 8.206], [13.273, 5.951, 9.176], [9.645, 4.345, 8.0], [5.634, 2.095, 8.435], [11.141, 1.349, 0.575], [6.948, 8.908, 10.94], [3.884, 3.659, 1.381], [3.128, 11.859, 3.428], [4.885, 7.292, 13.008], [6.125, 4.629, 4.012], [5.469, 9.41, 3.813], [6.379, 4.999, 11.059], [3.953, 6.72, 5.096]], "Se": [[7.561, 3.201, 7.094], [4.996, 4.829, 6.099], [12.471, 1.38, 12.018], [12.719, 10.011, 9.499], [9.606, 3.262, 0.571], [2.551, 11.15, 7.158], [2.365, 1.668, 0.354], [5.166, 2.422, 3.345], [2.004, 4.958, 12.416], [2.662, 1.354, 7.526], [10.212, 12.248, 10.43], [10.809, 7.465, 4.07], [1.626, 6.353, 5.148], [6.58, 10.293, 9.044], [3.999, 12.128, 1.236], [12.455, 6.059, 1.355], [1.866, 4.232, 2.667], [12.552, 12.804, 7.305], [1.854, 0.317, 4.109], [0.495, 11.857, 0.912], [5.274, 12.028, 4.541], [12.193, 6.685, 7.237], [7.928, 9.622, 3.714], [1.1, 8.619, 12.756], [6.359, 9.371, 13.112], [5.987, 1.267, 13.251], [1.956, 7.328, 9.063], [0.383, 3.633, 9.285], [4.734, 3.587, 10.216], [4.775, 8.666, 6.072], [11.875, 6.199, 11.08], [4.951, 6.406, 2.879], [13.261, 3.065, 5.595], [8.676, 4.908, 10.395], [9.973, 10.26, 6.937], [9.945, 12.729, 0.845], [6.601, 5.401, 13.351], [5.391, 7.113, 10.369], [12.404, 1.719, 2.534], [9.215, 8.403, 10.522], [10.075, 1.083, 5.154], [6.806, 0.367, 9.762], [3.016, 10.828, 10.838], [8.082, 7.206, 6.961], [2.012, 9.839, 3.654], [8.428, 4.701, 3.897]]}}, "run_times": ["a learned potential's quench at 0.5 K/ps in LAMMPS, 4 melts to a run, 4 runs (400 atoms): 7,455 to 8,074 s each on 4 vCPUs (AMD EPYC).", "a learned potential's quench of 6 small cells in LAMMPS (81 atoms): 319 s on 4 vCPUs (AMD EPYC).", "r²SCAN-D3 relaxation, 6 runs (78 to 81 atoms): 129 to 376 s each on 16 vCPUs (AMD EPYC).", "r²SCAN-D3 single point, 6 runs (78 to 81 atoms): 9 to 25 s each on 16 vCPUs (AMD EPYC, Intel Xeon).", "HSE06 single point, 6 runs (78 to 81 atoms): 32 to 63 s each on 16 vCPUs (AMD EPYC, Intel Xeon)."]}